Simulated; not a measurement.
{"material": "P4₂/mnm GeO₂(100) on Aea2 Si₂CN₄(100)", "family": "junctions of semiconductors and insulators", "design": {"substrate": "Si2CN4", "film": "GeO2", "fit": 1}, "method": "One abrupt interface between two stoichiometric slabs in vacuum, at 0 K, with the film strained to the substrate. Indices are on the axes of each space group's standard setting. Each crystal was relaxed beforehand in r²SCAN+rVV10 in VASP. The learned potential PET-MAD ranked its faces and endings, and with D3 chose the arrangement, and but for magnetic metals and some other magnets set the film's thinning and inner displacements and each slab's far face, which DFT holds as they are. r²SCAN+rVV10 in our DFT code (PAW, 480 eV, dipole correction) relaxed up to 6 Å on each side of the interface, and the same atoms of each slab alone, for up to three pairs of endings. The values are those of the pair with the highest work of separation less the cost of its two cuts, which is the potential's less what the bare slabs gain in DFT. Band edges are those of the unstrained bulk crystals in HSE06, plus any spin–orbit shift from r²SCAN in VASP, lined up by the atoms' potentials in each slab's middle, and followed to the interface along any field there.", "check_against_measurements": {"summary": "The valence offsets were compared with published measurements on 103 pairs, whatever face was measured, and the conduction offsets on 40, many of them derived from measured gaps. They were 0.91 and 0.93 eV off (root mean square). Half of the valence offsets were within 0.38 eV, but 19 missed by over 1 eV, and the worst by 3.9 eV. Sorted afterwards, those with a face that is said to be made neutral by a partly filled plane, or with a warning of a field, did no better than predicting no change, and those with a gap of over 6 eV were about 1.2 eV off. The work and the dipole are unchecked. About a fifth of the library was added after this comparison: most of its magnets, ordered alloys and semimetals, every crystal of over 24 atoms, and those with Pr, Nd or a noble gas.", "properties": {"valence offset": {"bar": "missed, with a mean error in a change of 0.92 eV, against a bar of 0.35 and 1.76 for predicting no change", "least_change_taken_as_resolved": "0.95 eV"}, "conduction offset": {"bar": "missed, with a mean error in a change of 0.70 eV, against a bar of 0.35 and 1.42 for predicting no change", "least_change_taken_as_resolved": "0.95 eV"}}}, "known_limit": "Our DFT code often warns that a k-mesh, which is shifted off Γ, lacks the crystal's symmetry. For 107 bulk crystals with that warning, the HSE06 gaps were within 0.1 eV of VASP's. Its effect on the slabs is untested.", "warnings": ["Nothing tests how far the two crystals would react in time, or whether this interface could be grown. Other faces, endings or oxygen contents can give very different values."], "caution": "Some of these results are doubtful; see the notes after them.", "substrate": {"formula": "Si2CN4", "space_group": "Aea2", "lattice_lengths_A": [5.447, 13.937, 4.835], "face": "(100)", "cells_in_the_ending": 1, "outer_planes_before_relaxing": "SiN, CN₂ at 0.7 Å, SiN at 1.3 Å, SiN at 2.8 Å", "on_the_relaxed_bare_face": "each element's outermost atom lies at a depth of 0.0 Å for N, 0.4 Å for C and 0.5 Å for Si", "hse06_gap_eV": 5.77, "r2scan_rvv10_gap_without_spin_orbit_coupling_eV": 4.9, "spin_orbit_coupling_included": false, "bare_ionisation_energy_eV": 7.69, "bare_electron_affinity_eV": 1.92}, "film": {"formula": "GeO2", "space_group": "P4_2/mnm", "lattice_lengths_A": [4.4, 4.4, 2.875], "face": "(100)", "cells_in_the_ending": 1, "outer_planes_before_relaxing": "O, Ge at 0.9 Å, O at 1.7 Å, O at 2.2 Å", "on_the_relaxed_bare_face": "each element's outermost atom lies at a depth of 0.0 Å for O and 1.0 Å for Ge", "note": "The lattice lengths are the unstrained crystal's, and the bare levels the strained film's.", "hse06_gap_eV": 3.75, "r2scan_rvv10_gap_without_spin_orbit_coupling_eV": 2.51, "spin_orbit_coupling_included": true, "bare_ionisation_energy_eV": 9.51, "bare_electron_affinity_eV": 5.76}, "fit": "5 cells of GeO₂(100) on 2 of Si₂CN₄(100), with [012] along [011], in 67.4 Å² and 218 atoms; the film is strained by +4.6% and +1.8% in the plane and −3.0% along its normal", "values": {"valence_offset_eV": -1.85, "conduction_offset_eV": -3.87, "work_of_separation_J_per_m2": 1.51, "shortest_distance_across_A": 1.65, "interface_dipole_eV": -0.03, "alignment": "staggered (type II), with the lower conduction edge in GeO₂ and the higher valence edge in Si₂CN₄"}, "standard_errors": {}, "definitions": {"valence_offset_eV": "The film's valence edge less the substrate's.", "conduction_offset_eV": "The film's conduction edge less the substrate's.", "work_of_separation_J_per_m2": "The energy to part the interface into two relaxed slabs, with the film still strained.", "shortest_distance_across_A": "The shortest distance between an atom of the substrate and one of the film.", "interface_dipole_eV": "How far joining raises the film's levels against the substrate's, from where a common vacuum level puts them."}, "search": ["the learned potential PET-MAD, with D3's dispersion, relaxed 32 placings, and has a work of separation of 1.54 J/m² for this one", "Si₂CN₄ ends, before relaxing and in one cell of its face, in SiN, CN₂ at 0.7 Å, SiN at 1.3 Å, SiN at 2.8 Å", "GeO₂ ends, before relaxing and in one cell of its face, in O, Ge at 0.9 Å, O at 1.7 Å, O at 2.2 Å"], "other_endings": [], "bonding": "shortest distance across 1.65 Å (O–Si, the film's atom first); contacts within 1.17 times their covalent radii and 0.7 Å of both atoms' shortest: O–Si 3.0 per nm² at 1.65–1.71 Å, Ge–N 3.0 per nm² at 1.86–1.90 Å", "structure": {"cell_A": [[-2.418, 6.968, 0.0], [-9.67, 0.0, 0.0], [0.0, 0.0, 50.4]], "symbols": "N Si N C N Si N N Si N C N Si N N Si N C N Si N N Si N C N Si N N Si N C N Si N N Si N C N Si N N Si N C N Si N N Si N C N Si N N Si N C N Si N N Si N C N Si N N Si N C N Si N N Si N C N Si N N Si N C N Si N N Si N C N Si N O Ge O O Ge O O Ge O O Ge O O Ge O O Ge O O Ge O O Ge O O Ge O O Ge O O Ge O O Ge O O Ge O O Ge O O Ge O O Ge O O Ge O O Ge O O Ge O O Ge O O Ge O O Ge O O Ge O O Ge O O Ge O O Ge O O Ge O O Ge O O Ge O O Ge O O Ge O O Ge O O Ge O O Ge O O Ge O O Ge O O Ge O O Ge O O Ge O O Ge O", "substrate_atoms": 98, "positions_from_the_learned_potential_A": [[-10.4, 2.68, 7.43], [-2.22, 2.33, 7.92], [-2.95, 0.84, 7.86], [-5.12, 6.6, 7.89], [-9.82, 5.42, 7.92], [-9.69, 3.79, 8.45], [-3.17, 3.5, 8.72], [-10.41, 3.74, 10.06], [-2.42, 4.1, 10.18], [-2.69, 5.76, 10.37], [-2.63, 6.93, 10.66], [-9.9, 1.13, 10.95], [-9.67, 2.79, 11.29], [-3.16, 3.19, 11.45], [-10.41, 3.17, 12.8], [-2.41, 2.82, 12.96], [-2.69, 1.2, 13.34], [-2.66, 0.0, 13.48], [-9.94, 5.77, 13.62], [-9.66, 4.15, 14.01], [-3.15, 3.8, 14.16], [-10.41, 3.8, 15.52], [-2.41, 4.15, 15.68], [-2.69, 5.77, 16.06], [-0.24, 0.0, 16.2], [-9.94, 1.2, 16.35], [-9.66, 2.82, 16.73], [-3.15, 3.17, 16.88], [-10.41, 3.17, 18.25], [-2.41, 2.82, 18.4], [-2.69, 1.2, 18.79], [-2.66, 0.0, 18.93], [-9.94, 5.77, 19.07], [-9.66, 4.15, 19.45], [-3.15, 3.8, 19.61], [-10.42, 3.79, 20.96], [-2.42, 4.15, 21.14], [-2.69, 5.8, 21.41], [-0.12, 0.02, 21.49], [-9.68, 1.21, 21.54], [-9.62, 2.8, 22.12], [-3.17, 3.19, 22.38], [-10.4, 3.02, 23.64], [-2.37, 2.49, 23.76], [-2.38, 0.78, 23.47], [-4.38, 6.69, 23.87], [-9.8, 5.73, 23.76], [-9.69, 4.27, 24.65], [-3.28, 2.99, 25.19], [-5.57, 2.68, 7.43], [-7.06, 2.33, 7.92], [-7.78, 0.84, 7.86], [-9.96, 6.6, 7.89], [-4.99, 5.42, 7.92], [-4.86, 3.79, 8.45], [-8.01, 3.5, 8.72], [-5.57, 3.74, 10.06], [-7.25, 4.1, 10.18], [-7.52, 5.76, 10.37], [-7.47, 6.93, 10.66], [-5.06, 1.13, 10.95], [-4.83, 2.79, 11.29], [-8.0, 3.19, 11.45], [-5.57, 3.17, 12.8], [-7.25, 2.82, 12.96], [-7.53, 1.2, 13.34], [-7.5, 0.0, 13.48], [-5.11, 5.77, 13.62], [-4.83, 4.15, 14.01], [-7.99, 3.8, 14.16], [-5.57, 3.8, 15.52], [-7.25, 4.15, 15.68], [-7.53, 5.77, 16.06], [-5.08, 0.0, 16.2], [-5.11, 1.2, 16.35], [-4.83, 2.82, 16.73], [-7.99, 3.17, 16.88], [-5.57, 3.17, 18.25], [-7.25, 2.82, 18.4], [-7.53, 1.2, 18.79], [-7.5, 0.0, 18.93], [-5.11, 5.77, 19.07], [-4.83, 4.15, 19.45], [-7.99, 3.8, 19.61], [-5.57, 3.83, 20.96], [-7.24, 4.22, 21.11], [-7.43, 5.88, 21.36], [-5.05, 0.08, 21.61], [-5.15, 1.25, 21.85], [-4.86, 2.88, 22.2], [-8.0, 3.32, 22.35], [-5.6, 3.32, 23.7], [-7.25, 2.88, 23.86], [-7.53, 1.18, 23.9], [-9.85, 6.95, 23.86], [-3.94, 5.6, 24.19], [-4.56, 4.13, 24.82], [-8.06, 3.85, 25.06], [-3.08, 5.82, 42.97], [-4.02, 4.57, 42.0], [-4.61, 6.21, 41.2], [-2.8, 4.11, 40.71], [-11.15, 5.21, 39.86], [-5.52, 4.96, 39.0], [-2.86, 5.66, 38.61], [-4.14, 4.51, 37.73], [-4.46, 6.17, 36.87], [-2.77, 4.08, 36.47], [-11.15, 5.21, 35.6], [-5.52, 4.95, 34.73], [-2.86, 5.65, 34.34], [-4.14, 4.51, 33.47], [-4.46, 6.17, 32.6], [-2.77, 4.08, 32.21], [-11.15, 5.21, 31.34], [-5.51, 4.95, 30.48], [-2.85, 5.64, 30.03], [-4.14, 4.48, 29.21], [-4.52, 6.12, 28.38], [-2.8, 4.15, 27.73], [-11.05, 5.35, 27.2], [-5.52, 4.75, 26.06], [-5.02, 0.25, 42.97], [-8.37, 5.96, 42.0], [-6.54, 0.64, 41.2], [-7.16, 5.5, 40.71], [-5.83, 6.61, 39.86], [-9.87, 6.35, 39.0], [-4.79, 0.08, 38.61], [-8.49, 5.91, 37.73], [-6.4, 0.6, 36.87], [-7.12, 5.47, 36.47], [-5.84, 6.61, 35.6], [-9.87, 6.35, 34.73], [-4.79, 0.07, 34.34], [-8.49, 5.91, 33.47], [-6.4, 0.6, 32.6], [-7.12, 5.47, 32.21], [-5.84, 6.61, 31.34], [-9.86, 6.35, 30.48], [-4.74, 0.06, 30.02], [-8.47, 5.92, 29.27], [-6.42, 0.61, 28.45], [-7.23, 5.52, 27.6], [-5.75, 6.55, 27.17], [-10.02, 6.55, 26.28], [-9.37, 1.64, 42.97], [-0.64, 0.39, 42.0], [-1.22, 2.03, 41.2], [-11.51, 6.9, 40.71], [-7.76, 1.03, 39.86], [-2.14, 0.78, 39.0], [-9.15, 1.48, 38.61], [-0.76, 0.33, 37.73], [-1.08, 1.99, 36.87], [-11.47, 6.87, 36.47], [-7.77, 1.03, 35.6], [-2.13, 0.77, 34.73], [-9.14, 1.47, 34.34], [-0.76, 0.33, 33.47], [-1.08, 1.99, 32.6], [-11.47, 6.87, 32.21], [-7.77, 1.03, 31.34], [-2.13, 0.78, 30.45], [-9.17, 1.49, 30.02], [-0.81, 0.37, 29.19], [-1.2, 2.05, 28.24], [-11.67, 6.94, 27.89], [-7.58, 1.09, 27.16], [-2.32, 0.65, 26.19], [-4.05, 3.04, 42.97], [-4.99, 1.78, 42.0], [-5.57, 3.43, 41.2], [-3.77, 1.32, 40.71], [-2.44, 2.43, 39.86], [-6.49, 2.17, 39.0], [-3.83, 2.87, 38.61], [-5.11, 1.73, 37.73], [-5.43, 3.38, 36.87], [-3.74, 1.29, 36.47], [-2.45, 2.42, 35.6], [-6.48, 2.16, 34.73], [-3.82, 2.86, 34.34], [-5.11, 1.73, 33.47], [-5.43, 3.38, 32.6], [-3.74, 1.29, 32.21], [-2.45, 2.42, 31.34], [-6.49, 2.17, 30.48], [-3.75, 2.84, 30.05], [-5.12, 1.8, 29.2], [-5.41, 3.42, 28.37], [-3.93, 1.3, 27.83], [-2.67, 2.37, 26.9], [-6.45, 2.16, 26.27], [-8.4, 4.43, 42.97], [-9.34, 3.18, 42.0], [-9.92, 4.82, 41.2], [-8.12, 2.72, 40.71], [-6.8, 3.82, 39.86], [-10.84, 3.56, 39.0], [-8.18, 4.26, 38.61], [-9.46, 3.12, 37.73], [-9.78, 4.78, 36.87], [-8.09, 2.69, 36.47], [-6.8, 3.82, 35.6], [-10.83, 3.56, 34.73], [-8.17, 4.25, 34.34], [-9.46, 3.12, 33.47], [-9.78, 4.78, 32.6], [-8.09, 2.69, 32.21], [-6.8, 3.82, 31.34], [-10.83, 3.57, 30.45], [-8.13, 4.25, 30.0], [-9.53, 3.11, 29.15], [-9.77, 4.83, 28.38], [-8.29, 2.72, 27.77], [-7.08, 3.82, 26.66], [-10.64, 4.13, 25.98]], "relaxed_positions_A": [[-10.4, 2.68, 7.43], [-2.22, 2.33, 7.92], [-2.95, 0.84, 7.86], [-5.12, 6.6, 7.89], [-9.82, 5.42, 7.92], [-9.69, 3.79, 8.45], [-3.17, 3.5, 8.72], [-10.41, 3.74, 10.06], [-2.42, 4.1, 10.18], [-2.69, 5.76, 10.37], [-2.63, 6.93, 10.66], [-9.9, 1.13, 10.95], [-9.67, 2.79, 11.29], [-3.16, 3.19, 11.45], [-10.41, 3.17, 12.8], [-2.41, 2.82, 12.96], [-2.69, 1.2, 13.34], [-2.66, 0.0, 13.48], [-9.94, 5.77, 13.62], [-9.66, 4.15, 14.01], [-3.15, 3.8, 14.16], [-10.41, 3.8, 15.52], [-2.41, 4.15, 15.68], [-2.69, 5.77, 16.06], [-0.24, 0.0, 16.2], [-9.94, 1.2, 16.35], [-9.66, 2.82, 16.73], [-3.15, 3.17, 16.88], [-10.41, 3.17, 18.25], [-2.41, 2.82, 18.4], [-2.69, 1.2, 18.79], [-2.66, 0.0, 18.93], [-9.94, 5.77, 19.07], [-9.66, 4.15, 19.45], [-3.15, 3.8, 19.61], [-10.42, 3.8, 20.97], [-2.42, 4.16, 21.13], [-2.71, 5.8, 21.41], [-0.11, 0.02, 21.49], [-9.65, 1.21, 21.54], [-9.61, 2.8, 22.11], [-3.17, 3.2, 22.39], [-10.4, 3.02, 23.65], [-2.37, 2.49, 23.75], [-2.36, 0.79, 23.49], [-4.36, 6.69, 23.88], [-9.82, 5.75, 23.77], [-9.7, 4.27, 24.63], [-3.28, 2.98, 25.2], [-5.57, 2.68, 7.43], [-7.06, 2.33, 7.92], [-7.78, 0.84, 7.86], [-9.96, 6.6, 7.89], [-4.99, 5.42, 7.92], [-4.86, 3.79, 8.45], [-8.01, 3.5, 8.72], [-5.57, 3.74, 10.06], [-7.25, 4.1, 10.18], [-7.52, 5.76, 10.37], [-7.47, 6.93, 10.66], [-5.06, 1.13, 10.95], [-4.83, 2.79, 11.29], [-8.0, 3.19, 11.45], [-5.57, 3.17, 12.8], [-7.25, 2.82, 12.96], [-7.53, 1.2, 13.34], [-7.5, 0.0, 13.48], [-5.11, 5.77, 13.62], [-4.83, 4.15, 14.01], [-7.99, 3.8, 14.16], [-5.57, 3.8, 15.52], [-7.25, 4.15, 15.68], [-7.53, 5.77, 16.06], [-5.08, 0.0, 16.2], [-5.11, 1.2, 16.35], [-4.83, 2.82, 16.73], [-7.99, 3.17, 16.88], [-5.57, 3.17, 18.25], [-7.25, 2.82, 18.4], [-7.53, 1.2, 18.79], [-7.5, 0.0, 18.93], [-5.11, 5.77, 19.07], [-4.83, 4.15, 19.45], [-7.99, 3.8, 19.61], [-5.57, 3.84, 20.97], [-7.24, 4.23, 21.1], [-7.44, 5.89, 21.36], [-5.07, 0.09, 21.63], [-5.17, 1.26, 21.91], [-4.86, 2.88, 22.21], [-7.99, 3.33, 22.35], [-5.6, 3.34, 23.72], [-7.25, 2.88, 23.86], [-7.55, 1.19, 23.94], [-9.87, 6.96, 23.87], [-3.91, 5.61, 24.21], [-4.54, 4.14, 24.83], [-8.06, 3.86, 25.06], [-3.06, 5.81, 42.97], [-4.0, 4.55, 42.0], [-4.59, 6.2, 41.2], [-2.79, 4.09, 40.71], [-11.13, 5.2, 39.86], [-5.5, 4.94, 38.99], [-2.84, 5.64, 38.6], [-4.13, 4.5, 37.73], [-4.44, 6.15, 36.86], [-2.75, 4.06, 36.47], [-11.14, 5.2, 35.6], [-5.5, 4.94, 34.73], [-2.84, 5.63, 34.33], [-4.13, 4.5, 33.47], [-4.44, 6.15, 32.6], [-2.75, 4.06, 32.2], [-11.14, 5.2, 31.33], [-5.48, 4.93, 30.5], [-2.83, 5.61, 30.05], [-4.11, 4.45, 29.2], [-4.52, 6.11, 28.41], [-2.78, 4.12, 27.76], [-11.03, 5.34, 27.21], [-5.51, 4.77, 26.09], [-5.0, 0.23, 42.97], [-8.36, 5.95, 42.0], [-6.52, 0.62, 41.2], [-7.14, 5.49, 40.71], [-5.81, 6.59, 39.86], [-9.86, 6.33, 38.99], [-4.78, 0.07, 38.6], [-8.48, 5.89, 37.73], [-6.38, 0.58, 36.86], [-7.1, 5.46, 36.47], [-5.82, 6.59, 35.6], [-9.85, 6.33, 34.73], [-4.77, 0.06, 34.33], [-8.48, 5.89, 33.47], [-6.38, 0.58, 32.6], [-7.1, 5.46, 32.2], [-5.82, 6.59, 31.33], [-9.84, 6.33, 30.49], [-4.72, 0.04, 30.03], [-8.45, 5.89, 29.26], [-6.41, 0.6, 28.48], [-7.23, 5.5, 27.62], [-5.72, 6.5, 27.15], [-9.96, 6.54, 26.32], [-9.35, 1.62, 42.97], [-0.62, 0.37, 42.0], [-1.2, 2.01, 41.2], [-11.49, 6.88, 40.71], [-7.75, 1.02, 39.86], [-2.12, 0.76, 38.99], [-9.13, 1.46, 38.6], [-0.74, 0.32, 37.73], [-1.06, 1.97, 36.86], [-11.46, 6.85, 36.47], [-7.75, 1.01, 35.6], [-2.11, 0.75, 34.73], [-9.12, 1.45, 34.33], [-0.74, 0.32, 33.47], [-1.06, 1.97, 32.6], [-11.46, 6.85, 32.2], [-7.75, 1.01, 31.33], [-2.1, 0.75, 30.47], [-9.14, 1.46, 30.03], [-0.8, 0.34, 29.19], [-1.2, 2.02, 28.26], [-11.67, 6.92, 27.89], [-7.54, 1.09, 27.16], [-2.3, 0.64, 26.22], [-4.03, 3.02, 42.97], [-4.97, 1.77, 42.0], [-5.56, 3.41, 41.2], [-3.75, 1.31, 40.71], [-2.43, 2.41, 39.86], [-6.47, 2.15, 38.99], [-3.81, 2.85, 38.6], [-5.09, 1.71, 37.73], [-5.41, 3.37, 36.86], [-3.72, 1.28, 36.47], [-2.43, 2.41, 35.6], [-6.47, 2.15, 34.73], [-3.81, 2.84, 34.33], [-5.09, 1.71, 33.47], [-5.41, 3.37, 32.6], [-3.72, 1.28, 32.2], [-2.43, 2.41, 31.33], [-6.46, 2.15, 30.5], [-3.73, 2.82, 30.07], [-5.1, 1.77, 29.2], [-5.38, 3.39, 28.39], [-3.91, 1.28, 27.83], [-2.67, 2.35, 26.89], [-6.42, 2.18, 26.3], [-8.38, 4.41, 42.97], [-9.32, 3.16, 42.0], [-9.91, 4.8, 41.2], [-8.11, 2.7, 40.71], [-6.78, 3.8, 39.86], [-10.82, 3.55, 38.99], [-8.16, 4.25, 38.6], [-9.44, 3.1, 37.73], [-9.76, 4.76, 36.86], [-8.07, 2.67, 36.47], [-6.78, 3.8, 35.6], [-10.82, 3.54, 34.73], [-8.16, 4.24, 34.33], [-9.44, 3.1, 33.47], [-9.76, 4.76, 32.6], [-8.07, 2.67, 32.2], [-6.78, 3.8, 31.33], [-10.8, 3.55, 30.47], [-8.12, 4.22, 30.01], [-9.52, 3.09, 29.15], [-9.76, 4.81, 28.4], [-8.28, 2.7, 27.78], [-7.09, 3.83, 26.65], [-10.63, 4.13, 25.98]], "largest_force_eV_per_A": 0.173}, "notes_on_the_results": {"warnings": ["The joined cell has rearranged, moving an atom of N in Si₂CN₄ by 1.2 Å, and another search could end elsewhere.", "The crystals have begun to react or mix, and the values include that. These atoms have lost at least half of their shortest bonds to their own crystal, and are bonded to the other: 1 O of GeO₂ (from Ge to Si)."]}, "run_times": ["structure search with the learned potential PET-MAD and D3 (218 atoms): 849 s on 16 vCPUs (Intel Xeon).", "r²SCAN+rVV10 potentials and edges of a bulk crystal in our DFT code, 2 runs (6 to 14 atoms): 4 to 5 s each on 16 vCPUs (AMD EPYC).", "HSE06 band edges of a bulk crystal in our DFT code, 2 runs (6 to 14 atoms): 5 to 16 s each on 16 vCPUs (AMD EPYC).", "r²SCAN+rVV10 relaxation of a slab in our DFT code, 3 runs (98 to 218 atoms): 54 to 1,201 s each on 16 vCPUs (Intel Xeon).", "r²SCAN+rVV10 single point of a slab in our DFT code, 3 runs (98 to 218 atoms): 47 to 205 s each on 16 vCPUs (Intel Xeon)."]}